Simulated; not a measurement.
{"formula": "Fr2K5O2Br3", "space_group": "I4/mmm", "property": "orbital make-up of the electronic states", "method": {"name": "r²SCAN+rVV10, with Löwdin's projections of the states", "program": "our DFT code", "known_error": "In our tests on 61 crystals, our DFT code and VASP agreed within 0.05 eV on a centre and 1 point on a share nine times in ten, but another choice of orbitals often changes a share by 10 to 60% of itself, and typically moves a centre by 0.1 eV, or by 0.3 for an early metal's d and 0.7 for a metal's p."}, "notes": ["Our DFT code projects the states on free atoms' orbitals, made orthogonal by Löwdin's method, and our own script averages over energy, so counts and shares are approximate.", "A shell's centre is the mean energy of the middle 80% of its filled states, over all its element's atoms, and its marks are the means around their 10% and 90% points. Its count includes its share of the bonds, so a formally empty shell has one too.", "What a shell has below the lowest energy that is counted, as in the 2s bands of N, O and F, is left out, so its count can be short.", "Energies are from the valence-band top, and states are counted down to −12 eV, or −17 for K 3p. A shell may have gaps between its marks, so its centre is a mean and needn't be a level. Weight in a distant band can pull a mark far out, and the centre too.", "The shares of the highest filled and the lowest empty state are means over any states that are degenerate with them. Those within 0.3 eV can differ, since a flatter band nearby can outweigh that state.", "These states are calculated without spin–orbit coupling, which would split Br 4p.", "The remaining notes are on the crystal's structure and ground state.", "Nearly all the compounds of Fr from which the hull is built are copies of like elements' compounds, so a missing competing phase is likelier than usual.", "The gap in r²SCAN+rVV10 is typically 20 to 30% too narrow, by our tests."], "caution": "Some of these results are doubtful; see the notes after them.", "structure": {"cell": {"a": 5.224, "c": 28.087}, "sites": [["Fr", "4e", 0, 0, 0.1912], ["K", "2a", 0, 0, 0], ["K", "8g", 0, 0.5, 0.0896], ["O", "4e", 0, 0, 0.0923], ["Br", "2b", 0, 0, 0.5], ["Br", "4e", 0, 0, 0.3323]], "relaxed_in": "r²SCAN+rVV10", "starting_structure": "a guess, made by putting other elements into another crystal's structure, with its cell estimated from like compounds, by learned potentials and a fit to DFT's volumes"}, "values": {"filled_shells": {"K 3p": {"electrons_per_atom": 6.0, "centre_eV": -13.85, "lower_mark_eV": -14.2, "upper_mark_eV": -13.3}, "O 2p": {"electrons_per_atom": 5.4, "centre_eV": -0.4, "lower_mark_eV": -0.7, "upper_mark_eV": -0.1}, "Br 4p": {"electrons_per_atom": 5.7, "centre_eV": -3.79, "lower_mark_eV": -4.1, "upper_mark_eV": -3.5}}, "shares_within_0.3_eV_of_the_valence_band_top_percent": {"O 2p": 91, "the rest": 9}, "shares_within_0.3_eV_of_the_conduction_band_bottom_percent": {"O 2p": 2, "Br 4p": 2, "the rest": 96}, "shares_of_the_highest_filled_state_percent": {"O 2p": 94, "the rest": 5}, "shares_of_the_lowest_empty_state_percent": {"the rest": 99}}, "ground_state": {"method": "r²SCAN+rVV10", "program": "our DFT code", "energy_above_hull_meV_per_atom": 0, "magnetic_order": "none"}, "notes_on_the_results": {"notes": ["The highest energy at which K 3p holds most of the states is −12.97 eV, and the next band begins 4.40 eV above that.", "The rest of the states lies in shells that aren't named, such as most elements' outer s, or in no orbital, as between the atoms. At the conduction-band bottom it is so large that the named shells are a poor description. Most metals' empty p shells aren't projected on, so their neighbours' counts and shares take in part of that weight."]}, "run_times": {"this_property": ["Our DFT code, r²SCAN+rVV10 single point with density of states (12 atoms, 5×5×5 k-mesh, 11×11×11 k-mesh for the density of states): 42 s on 16 vCPUs (Intel Xeon)."]}}